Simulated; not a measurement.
{"formula": "LaEu2Rh", "space_group": "Cmcm", "property": "magnetic ground state among collinear orders", "method": {"name": "r²SCAN", "program": "dft", "known_error": "On compounds whose moments are Eu's in our tests, it told rightly whether a magnet has a net moment or is an antiferromagnet in 40 of 65, gave a net moment to 25 of the 51 antiferromagnets, and gave moments to all 6 that have no magnetic order. Its competing phases and elements may have used any of our builds. Put on one zero, their energies agreed within 0.13 meV per atom in nine of ten, but about one magnetic run in fifty ended in another state."}, "notes": ["The moments are spins alone, and a site's is that within a sphere whose radius is about 0.4 of its atom's shortest bond.", "r²SCAN puts Eu's filled 4f levels too high, which narrows the gap of a compound of divalent Eu or closes it, and its volume can be 5% too small.", "r²SCAN can choose the wrong magnetic order in a metal."], "caution": "Some of these results are doubtful; see the notes after them.", "structure": {"cell": {"a": 3.995, "b": 13.148, "c": 9.926}, "sites": [["La", "4c", 0, 0.0859, 0.25], ["Eu", "8f", 0, 0.3513, 0.0733], ["Rh", "4c", 0, 0.7225, 0.25]], "relaxed_in": "r²SCAN", "starting_structure": "a guess, made by putting other elements into another crystal's structure, and relaxing or resizing it with learned potentials"}, "values": {"magnetic_order": "antiferromagnetic", "kind_of_order_is_decided_in_this_method": true, "net_moment_μB_per_formula_unit": 0.0, "site_moments_μB": {"Eu": [6.91, -6.91], "Rh": [0.15, -0.15]}, "list_of_orders": [{"order": "the ground state's order (spins opposed in none of the Eu–Eu pairs at 3.52 Å, none at 3.66 Å and all at 4.11 Å)", "energy_meV_per_magnetic_atom": -25}, {"order": "spins opposed in all of the Eu–Eu pairs at 3.52 Å, none at 3.66 Å and none at 4.11 Å", "energy_meV_per_magnetic_atom": -12.6}, {"order": "spins opposed in none of the Eu–Eu pairs at 3.52 Å, half at 3.66 Å and none at 4.11 Å", "energy_meV_per_magnetic_atom": -7.6}, {"order": "spins opposed in none of the Eu–Eu pairs at 3.52 Å, all at 3.66 Å and none at 4.11 Å", "energy_meV_per_magnetic_atom": -3.7}, {"order": "parallel spins", "energy_meV_per_magnetic_atom": 0}]}, "ground_state": {"method": "r²SCAN", "program": "dft", "energy_above_hull_meV_per_atom": 0}, "notes_on_the_results": {"notes": ["By their coarse meshes of k-points, the list's energies can be several meV off.", "Spins are parallel out to 4.00 Å, and opposed in all of the Eu–Eu pairs at 4.17 Å and in none at 5.32 Å. The spins form (010) layers 2.7 to 3.9 Å apart, two up and two down.", "This is the lowest state found from 13 collinear starts. The list's distances and energies, per Eu, are from rougher runs with fewer k-points, on the structure relaxed from parallel spins. With the two compared states relaxed and with the full k-points, this state lies 27 meV per Eu below parallel spins. The list leaves out further states, from −3.1 up."]}}